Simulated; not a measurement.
{"formula": "V3Al2C", "space_group": "P4_132", "property": "Bader charges", "method": {"name": "r²SCAN, with Bader's analysis of the density", "program": "our DFT code", "known_error": "In our tests on over 100 crystals, our DFT code's and VASP's mean charges of an element differed by 0.01 e in the median, and by about 0.3 e at most, in perchlorates, where our DFT code's match a calculation with all the electrons."}, "notes": ["A Bader charge is not an oxidation state: in a salt it's usually smaller, and in an alloy it also counts how the atoms share the space.", "Our own script averages the atoms' charges, and gives any maximum of the density on a bond between two like atoms of a non-metal or metalloid to those atoms.", "Electrons between the atoms, as in an electride, count as an atom's unless the density has a maximum there."], "caution": "Some of these results are doubtful; see the notes after them.", "structure": {"cell": {"a": 6.639}, "sites": [["V", "12d", 0.125, 0.207, 0.457], ["Al", "8c", 0.0683, 0.0683, 0.0683], ["C", "4a", 0.375, 0.375, 0.375]], "relaxed_in": "r²SCAN", "starting_structure": "a guess, made by putting other elements into another crystal's structure, and relaxing or resizing it with learned potentials"}, "values": {"mean_charges_e": {"V": 0.77, "Al": null, "C": -1.83}, "mean_basin_volumes_Å3": {"V": 11.0, "Al": 12.4, "C": 11.2}, "electrons_outside_the_atoms_per_formula_unit": null}, "ground_state": {"method": "r²SCAN", "program": "our DFT code", "energy_above_hull_meV_per_atom": 26, "magnetic_order": "none"}, "notes_on_the_results": {"notes": ["The density has maxima away from the nuclei, whose 1.01 electrons per formula unit belong to no atom.", "Some are so faint that a small change of the density could remove them. Al has +0.26 e with them and about −0.24 without, so its charge is not settled.", "The basins leave out 6% of the cell, where the density is under 0.001 electrons per bohr³ or belongs to no atom."]}, "run_times": {"this_property": ["Our DFT code, r²SCAN single point with Bader charges (24 atoms, 500 k-points): 47 s on 16 vCPUs (AMD EPYC)."]}}